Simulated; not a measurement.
{"material": "amorphous Al₅₂Si₄₈ oxynitride with 38% N", "family": "silicate, aluminate and oxynitride glasses", "design": {"Al": 52, "Mg": 0, "Sr": 0, "La": 0, "Y": 0, "Sc": 0, "Ta": 0, "Ti": 0, "nitrogen": 38}, "nominal_atomic_percent": {"Al": 21.12, "Si": 19.5, "O": 36.82, "N": 22.57}, "method": "One small cell of this glass, which a learned potential quenched from the melt. r²SCAN in the DFT code relaxed the atoms without spin, in a cell whose volume the potential had set, and HSE06 was run on the result. A gap lies between a cell's highest filled and lowest empty levels at Γ, so tail and defect states count. The formation energy is from the elements' crystals and O₂ and N₂ molecules, with no correction. The quench is many orders of magnitude faster than any real melt's, and the glass has no hydrogen or pores, so a deposited film may be denser or lighter. This composition may crystallise, unmix or lose nitrogen when it is really melted.", "check_against_measurements": "None of these values has been checked against measurements.", "atoms_in_the_cell": {"Al": 18, "N": 18, "O": 30, "Si": 15}, "shows_crystalline_order": false, "formation_energy_ev_per_atom": -2.251, "r2scan_gap_ev": 3.063, "hse06_gap_ev": 3.964, "relaxation": {"converged": true, "steps": 9, "energy_change_ev": -0.106, "largest_force_left_ev_per_angstrom": 0.021}, "structure_from_the_learned_potential": {"cubic_cell_side_angstrom": 9.851, "positions_angstrom": {"Al": [[7.554, 8.269, 4.306], [3.526, 9.705, 3.988], [1.787, 4.51, 6.357], [0.807, 2.515, 2.473], [2.302, 0.372, 6.564], [8.888, 6.089, 1.118], [6.389, 4.422, 4.733], [6.131, 1.023, 4.231], [1.493, 1.348, 9.361], [4.988, 8.822, 6.023], [9.592, 4.848, 4.075], [1.659, 6.079, 2.172], [4.355, 1.452, 8.594], [6.47, 4.26, 0.532], [3.216, 4.324, 3.926], [4.833, 2.144, 1.932], [2.576, 7.339, 5.103], [0.278, 6.173, 7.404]], "N": [[5.796, 7.521, 7.092], [3.837, 7.306, 9.051], [4.977, 5.168, 3.965], [2.631, 6.14, 3.678], [3.054, 3.487, 5.606], [1.404, 2.85, 0.577], [4.727, 7.019, 1.768], [2.686, 5.156, 0.89], [1.086, 7.48, 8.48], [2.266, 6.264, 6.582], [3.886, 0.785, 5.581], [4.241, 8.044, 4.447], [6.549, 8.015, 9.699], [6.353, 3.073, 1.901], [6.75, 4.684, 6.561], [9.067, 7.738, 0.385], [4.037, 2.276, 0.297], [0.451, 0.71, 6.236]], "O": [[0.124, 5.179, 5.769], [5.046, 9.738, 8.249], [1.713, 7.594, 1.385], [9.15, 8.876, 4.351], [9.257, 4.766, 0.052], [7.978, 4.035, 3.901], [2.638, 1.305, 8.037], [7.024, 8.076, 2.671], [4.779, 0.727, 3.009], [7.794, 2.045, 6.882], [7.653, 1.391, 3.572], [8.439, 9.568, 8.134], [6.469, 9.447, 5.172], [7.481, 6.71, 5.13], [1.136, 3.869, 3.559], [3.366, 3.12, 2.536], [5.066, 5.037, 9.74], [7.164, 5.816, 1.288], [8.334, 6.827, 7.71], [5.165, 2.525, 7.34], [9.06, 2.756, 1.868], [7.106, 3.412, 8.997], [0.95, 4.387, 7.987], [1.132, 9.738, 0.186], [5.658, 2.659, 4.886], [9.78, 2.058, 8.586], [3.087, 8.621, 6.878], [9.757, 5.914, 2.632], [0.976, 1.073, 3.431], [1.887, 9.01, 4.634]], "Si": [[0.291, 3.614, 9.291], [6.378, 7.317, 1.435], [0.848, 8.172, 0.178], [5.276, 8.142, 8.585], [8.108, 8.145, 8.926], [7.745, 2.759, 2.752], [0.443, 0.075, 4.599], [6.777, 3.244, 7.458], [2.627, 7.335, 7.85], [2.979, 3.49, 0.893], [4.356, 6.628, 3.437], [4.013, 6.129, 0.445], [9.028, 1.069, 7.361], [4.303, 2.427, 5.842], [6.981, 6.392, 6.658]]}}, "structure_relaxed_by_dft": {"cubic_cell_side_angstrom": 9.851, "positions_angstrom": {"Al": [[7.554, 8.264, 4.296], [3.555, 9.681, 3.99], [1.799, 4.503, 6.355], [0.747, 2.52, 2.467], [2.3, 0.378, 6.553], [8.88, 6.079, 1.118], [6.412, 4.439, 4.732], [6.153, 1.026, 4.227], [1.55, 1.357, 9.388], [5.006, 8.837, 6.03], [9.588, 4.827, 4.073], [1.669, 6.115, 2.186], [4.363, 1.448, 8.595], [6.427, 4.259, 0.539], [3.276, 4.337, 3.942], [4.808, 2.132, 1.929], [2.587, 7.339, 5.11], [0.285, 6.186, 7.402]], "N": [[5.79, 7.518, 7.087], [3.827, 7.325, 9.05], [5.002, 5.176, 3.969], [2.656, 6.128, 3.683], [3.079, 3.495, 5.609], [1.394, 2.857, 0.598], [4.731, 6.996, 1.767], [2.673, 5.176, 0.885], [1.084, 7.446, 8.523], [2.243, 6.273, 6.583], [3.907, 0.773, 5.588], [4.258, 8.028, 4.47], [6.545, 8.015, 9.691], [6.315, 3.074, 1.916], [6.769, 4.678, 6.564], [9.054, 7.754, 0.415], [4.008, 2.268, 0.294], [0.449, 0.697, 6.224]], "O": [[0.125, 5.171, 5.767], [5.046, 9.734, 8.232], [1.704, 7.653, 1.439], [9.168, 8.827, 4.36], [9.268, 4.796, 9.849], [7.973, 4.021, 3.891], [2.652, 1.315, 8.025], [7.012, 8.078, 2.671], [4.78, 0.719, 3.01], [7.81, 2.047, 6.902], [7.673, 1.39, 3.563], [8.451, 9.567, 8.138], [6.483, 9.453, 5.168], [7.454, 6.709, 5.129], [1.11, 3.828, 3.576], [3.379, 3.14, 2.534], [5.056, 5.049, 9.708], [7.157, 5.809, 1.288], [8.324, 6.84, 7.703], [5.173, 2.516, 7.342], [9.023, 2.789, 1.832], [7.079, 3.39, 9.016], [0.979, 4.368, 7.979], [1.133, 9.744, 0.162], [5.654, 2.653, 4.875], [9.811, 2.047, 8.591], [3.042, 8.623, 6.882], [9.767, 5.897, 2.624], [0.899, 1.063, 3.391], [1.899, 9.031, 4.601]], "Si": [[0.31, 3.618, 9.288], [6.373, 7.32, 1.432], [0.835, 8.174, 0.202], [5.271, 8.134, 8.58], [8.109, 8.15, 8.941], [7.72, 2.76, 2.728], [0.434, 0.064, 4.576], [6.787, 3.248, 7.47], [2.612, 7.342, 7.86], [2.969, 3.505, 0.91], [4.366, 6.623, 3.435], [4.007, 6.135, 0.433], [9.048, 1.073, 7.376], [4.315, 2.421, 5.842], [6.982, 6.391, 6.66]]}}, "run_times": ["a learned potential's quench at 7 K/ps in LAMMPS, 4 melts to a run, 4 runs (399 to 401 atoms): 3,139 to 5,507 s each on 4 vCPUs (AMD EPYC, Intel Xeon).", "a learned potential's quench of 6 small cells in LAMMPS (79 atoms): 270 s on 4 vCPUs (AMD EPYC).", "r²SCAN relaxation, 6 runs (79 to 81 atoms): 10 to 34 s each on 16 vCPUs (AMD EPYC).", "r²SCAN single point, 6 runs (79 to 81 atoms): 4 to 7 s each on 16 vCPUs (AMD EPYC, Intel Xeon).", "HSE06 single point, 6 runs (79 to 81 atoms): 10 to 16 s each on 16 vCPUs (AMD EPYC, Intel Xeon)."]}